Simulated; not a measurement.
{"formula": "Ti10Ga6N", "space_group": "P-31m", "property": "orbital make-up of the electronic states", "method": {"name": "r²SCAN, with Löwdin's projections of the states", "program": "our DFT code", "known_error": "In our tests on 61 crystals, our DFT code and VASP agreed within 0.05 eV on a centre and 1 point on a share nine times in ten, but another choice of orbitals often changes a share by 10 to 60% of itself, and typically moves a centre by 0.1 eV, or by 0.3 for an early metal's d and 0.7 for a metal's p."}, "notes": ["Our DFT code projects the states on free atoms' orbitals, made orthogonal by Löwdin's method, and our own script averages over energy, so counts and shares are approximate.", "A shell's centre is the mean energy of the middle 80% of its filled states, over all its element's atoms, and its marks are the means around their 10% and 90% points. Its count includes its share of the bonds, so a formally empty shell has one too.", "What a shell has below the lowest energy that is counted, as in the 2s bands of N, O and F, is left out, so its count can be short.", "Energies are from the Fermi level, and states are counted down to −12 eV, or −17 for Ga 4s. A shell may have gaps between its marks, so its centre is a mean and needn't be a level. Weight in a distant band can pull a mark far out, and the centre too.", "Densities of states are of both spins, and are converged to about 5%, except beside narrow peaks and in dips. Those at the Fermi level are averaged over about 0.1 eV, so beside a steep edge they take in its tail.", "The rest of the states lies in shells that aren't named, such as most elements' outer s, or in no orbital, as between the atoms. Most metals' empty p shells aren't projected on, so their neighbours' counts and shares take in part of that weight.", "The remaining notes are on the crystal's structure and ground state.", "r²SCAN can give a metal moments that are too large, or that the real one lacks, and can choose the wrong order."], "values": {"filled_shells": {"Ti 3d": {"electrons_per_atom": 2.8, "centre_eV": -1.44, "lower_mark_eV": -4.6, "upper_mark_eV": -0.3}, "Ga 4s": {"electrons_per_atom": 1.2, "centre_eV": -6.55, "lower_mark_eV": -8.3, "upper_mark_eV": -3.4}, "Ga 4p": {"electrons_per_atom": 2.6, "centre_eV": -2.19, "lower_mark_eV": -5.5, "upper_mark_eV": -0.7}, "N 2p": {"electrons_per_atom": 4.2, "centre_eV": -4.89, "lower_mark_eV": -5.8, "upper_mark_eV": -3.2}}, "states_at_the_fermi_level_per_eV_per_atom": 0.59, "mean_states_per_eV_per_atom_in_ranges_from_the_fermi_level": {"−1.5 to 0 eV": 0.97, "−0.3 to 0 eV": 0.73, "0 to 0.3 eV": 0.69, "0 to 1.5 eV": 0.69}, "shares_at_the_fermi_level_percent": {"Ti 3d": 87, "Ga 4p": 8, "N 2p": 1, "the rest": 4}, "states_at_the_fermi_level_per_eV_per_atom_of_its_element": {"Ti 3d": 0.87, "Ga 4s": 0.006, "Ga 4p": 0.14, "N 2p": 0.067}}, "structure": {"cell": {"a": 7.562, "c": 5.277}, "sites": [["Ti", "2c", "1/3", "2/3", 0], ["Ti", "2d", "1/3", "2/3", 0.5], ["Ti", "6k", 0.2298, 0, 0.2375], ["Ga", "6k", 0.3999, 0, 0.7446], ["N", "1a", 0, 0, 0]], "relaxed_in": "r²SCAN", "starting_structure": "a guess, made by putting other elements into another crystal's structure, and relaxing or resizing it with learned potentials"}, "ground_state": {"method": "r²SCAN", "program": "our DFT code", "energy_above_hull_meV_per_atom": 4, "magnetic_order": "ferromagnetic"}, "notes_on_the_results": {"notes": ["Within 1.5 eV of the Fermi level the density of states, per eV and atom and averaged over about 0.1 eV, is highest (1.21) at −1.05 eV. It stays above half of that from −2.03 to −0.03 eV, which reaches beyond those 1.5 eV. Within 1.5 eV of the Fermi level it is lowest (0.52) at +1.00 eV."]}, "run_times": {"this_property": ["Our DFT code, r²SCAN single point with density of states (17 atoms, 252 k-points, 1,300-point k-mesh for the density of states, spin-polarised): 74 s on 16 vCPUs (AMD EPYC)."]}}